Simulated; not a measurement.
{"reaction": "RuH3F2 + H2 → RuH4F + HF", "what": "Hydrogenolysis in the gas: one H of H2 takes the place of F on Ru, and that leaves with the other.", "about": "One reaction of two uncharged molecules in the gas. The first is a precursor for atomic layer or chemical vapour deposition, a fragment of one or the product of its earlier exchanges, and the other a co-reactant, etchant, by-product or radical that it may meet. Such reactions run where doses overlap, and are only analogues of those on a surface. The reaction was listed by rule, so the same pair may react faster in another way, and its molecules may never have been made. Each is taken as a monomer, though some, such as BH3 and many of Al's, dimerise. Formulas show which atoms are joined, and no multiple bonds.", "method": {"program": "PySCF 2.15.1, in Gaussian basis sets with density fitting. Elements beyond Kr have scalar-relativistic core potentials, and lighter ones no relativity.", "search": "The learned potential OrbMol-v2 searched each molecule's shapes, conformers and spins. It sought the path from random guesses with the bonds half made, and by drawing the free molecules together, and followed each saddle down on both sides. Isomers of one complex are taken to interconvert freely.", "structures": "The lowest few forms of each molecule and the lowest path's saddles were relaxed in ωB97X-D3(BJ), in def2-TZVP with def2-SVP on C and H. So were that path's intermediates, and the reactants' complex and the deepest one where the potential binds them by over 34 kJ/mol, in one whole spin. That functional also gave the harmonic vibrations (by finite differences), the dipoles, the Mayer bond orders and the Hirshfeld charges, whose free atoms are spherical, spin-restricted Hartree–Fock ones.", "energies": "Single points on those structures in def2-TZVPD, with no counterpoise correction. ωB97M-V is the main method, and each molecule has the spin that is lowest in it. Open shells are unrestricted, and so is a singlet saddle, pair's complex or molecule with a partly filled d shell, where ωB97X-D3(BJ) finds that lower. Those states were tested for stability only in that functional, from which the others start. The d⁰ molecules of Cr, Ru and Os were tested too, unless a doubt says otherwise, but are taken as open shells only where all four functionals prefer that by 8 kJ/mol or more, since exact exchange favours it. Other singlet molecules are restricted and untested. r²SCAN has no exact exchange, and usually puts barriers too low. Spin–orbit coupling is left out, but for the levels of free O, OH and halogen atoms, which are from separate first-order PBE0 runs in our DFT code.", "CCSD(T)": "On restricted Hartree–Fock orbitals with a frozen core, in def2-TZVPP, plus MP2's change on going to def2-QZVPP. It isn't extrapolated to a complete basis. Transition metals' outer s and p shells, and the d shells of Ga to Br and In to I, are correlated in these valence bases with no counterpoise correction, which overbinds their saddles and complexes (by up to 26 kJ/mol, or 39%, in a few tests in MP2).", "thermal_terms": "Ideal gases at 1 bar, of rigid rotors with unscaled harmonic vibrations, each in one conformer. The entropy of modes under about 100 cm⁻¹ is damped by Grimme's formula. All the methods share these terms."}, "known_errors": ["Against measurements on small molecules, ωB97M-V missed three of our five marks. Its reaction enthalpies are off by 7 kJ/mol on average (8%) in 27 cases with no transition metal, which passed, and by 20 (24%) in 14 with one, which missed. Its 16 rates of abstraction are off threefold on average, which passed. Its 12 other rates are off twentyfold, and their changes between like cases by 106%, which missed. The worst are its only two of transition metals: Ti(NMe2)4 with NH3 is ten million times too slow, for no known reason, and Fe(CO)4 with H2, which changes spin, 20,000 times too fast. Its 20 activation energies are off by 7 kJ/mol (42%), which missed. In that order CCSD(T), which lacks that Ti case, is off by 6%, 16%, elevenfold, eightfold and 21%. Four more cases have no calculated rate. Nearly all the rates are of silanes and germanes, and none is of Mo, W, Ru, Rh or Ir, nor of an exchange between centres, a silylation, an addition to an oxo or a transfer of O.", "In 47 random cases with a rate, most of them small, a separate search from other random starts gave one over ten times higher in 1 (2%), by 300,000 times, and over ten times lower in 2.", "DFT refines only the potential's lowest saddle for a stage, unless that fails. "], "molecules": {"RuH3F2": {"spin": "doublet", "reacting_bonds": ["Ru–F 1.89 Å, order 0.75"], "charges_e": ["Ru +0.59"], "dipole_D": 1.13, "symmetry_number": 1}, "H2": {"spin": "singlet", "reacting_bonds": ["H–H 0.76 Å, order 1.00"], "dipole_D": 0.0, "symmetry_number": 2}, "RuH4F": {"spin": "doublet", "reacting_bonds": ["Ru–H 1.55 Å, order 0.90"], "charges_e": ["Ru +0.44"], "dipole_D": 1.91, "symmetry_number": 4}, "HF": {"spin": "singlet", "reacting_bonds": ["H–F 0.93 Å, order 0.97"], "dipole_D": 1.9, "symmetry_number": 1}}, "reaction_enthalpy_at_298_K_kJ_mol": {"ωB97M-V": -13.3, "PW6B95-D3(BJ)": -9.1, "PBE0-D3(BJ)": -22.2, "r²SCAN-D4": -4.1, "CCSD(T)": -34.2, "range": "30.1 kJ/mol, 182% of their mean size", "signs": "agree"}, "of_which_zero_point_kJ_mol": 6.6, "reaction_entropy_at_298_K_J_mol_K": 23.0, "ωB97M-V_reaction_free_energy_at_1_bar_kJ_mol": {"100 °C": -21.8, "200 °C": -23.8, "300 °C": -25.8, "400 °C": -27.7}, "paths": [{"whole_spin": "doublet", "tries": 240, "path": "None was found, which doesn't show that the reaction is slow."}], "run_times": ["search over shapes, conformers and spins, with the learned potential OrbMol-v2, 4 runs (2 to 6 atoms): 12 to 34 s each on 4 vCPUs (AMD EPYC, Intel Xeon).", "ωB97X-D3(BJ) relaxations and vibrations, and single points in four functionals, in PySCF, 2 runs (6 atoms): 609 to 764 s each on 16 vCPUs (AMD EPYC, Intel Xeon).", "ωB97X-D3(BJ) relaxations and vibrations, and single points in four functionals, in PySCF, 2 runs (2 atoms): 8 to 10 s each on 4 vCPUs (AMD EPYC).", "search for a reaction's path, with the learned potential OrbMol-v2, 2 runs (8 atoms): 121 to 183 s each on 16 vCPUs (AMD EPYC, Intel Xeon).", "CCSD(T) in a triple-zeta basis, and MP2 in that and a quadruple-zeta one, in PySCF, 2 runs (6 atoms): 236 to 357 s each on 8 vCPUs (AMD EPYC).", "CCSD(T) in a triple-zeta basis, and MP2 in that and a quadruple-zeta one, in PySCF, 2 runs (2 atoms): 4 s each on 4 vCPUs (AMD EPYC)."]}